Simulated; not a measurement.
{"property": "nucleation of a metal on a surface: a small cluster, flat against heaped", "metal": "Pt", "atoms": 4, "substrate": "bare rutile TiO₂(110)", "series": ["Pt clusters on bare rutile TiO₂(110), by the number of atoms", "Clusters of 4 atoms on bare rutile TiO₂(110), by the metal", "Clusters of 4 Pt atoms, by the substrate"], "slab": "The slab was cut from the bulk crystal, with 3 trilayers, of which the lowest is held. Its back has split water, which stands in for the crystal below. Its cell has 126 atoms. Binding on this face swings with the number of layers. The slab's highest filled level lies in its lower half, about 0.3 eV inside the upper half's gap.", "method": "Plane-wave PAW DFT, with a dipole correction, a 2×2 k-mesh and 0.03 eV of Gaussian smearing, from which the energies are extrapolated to none. r²SCAN+rVV10 (cutoff 570 eV) chose the structures. PBEsol (510 eV) and rev-vdW-DF2 (510 eV) relaxed those again wherever they give a value, with no wider search. All are on r²SCAN+rVV10's lattice. HSE06+D3(BJ) (510 eV) gives single points on r²SCAN+rVV10's structures. In the DFT code each final energy had a search for lower electronic states with collinear spins, which doesn't try every magnetic order. There is no spin–orbit, zero-point or thermal term, and no vibrations were calculated. The free atom is in each method's lowest state, which needn't be the real atom's.", "search": "The learned potentials PET-MAD-S v1.6.0 and PET-OMat-S v1.0.0 (with D3) and a third one relaxed 450 random, grown and altered starts, and any that split or came within 4.3 Å of its periodic image was dropped. r²SCAN+rVV10 at 450 eV on a 1×1 k-mesh shifted off Γ began to relax 17 of their low structures, and went on with 6, of which 2 had the full settings. A potential also chose some of the relaxations' steps, but every structure here ends on DFT's own forces (at most 0.06 eV/Å, or 0.08 in the other relaxed methods).", "definitions": "A cluster is heaped if an atom sits on top of others, or stands over 1.2 Å above one and clearly further from the slab, so an upright one counts. Any other is called flat, and can be tilted, puckered or even three-dimensional. Either may be a saddle. One under which a bond of the slab has parted counts apart, as reacted. Reactions, alloying and defects weren't searched for. But for their difference, the energies are of the lower of flat and heaped, and a positive binding is a gain.", "known_errors": "This method missed our own marks against measurements. In r²SCAN+rVV10, dimers' binding on metals had a median error of 47% (0.09 eV; always guessing the measured median gives 34%), too strong in 6 of 14, with the right sign in 10 of 11 changes over 0.1 eV. Lone atoms' binding, nearly all on metals, had a median error of 26% (0.53 eV; always guessing the measured median gives 15%), too strong in 21 of 26, with the right sign in 48 of 62 changes over 0.1 eV. Whether the flat cluster of six is the lower gave the observed wetting in 50 of 59 pairs, and wrongly said 'wets' in 9 and 'does not wet' in 0, while guessing that metals alone are wetted gets 50. No nitride, silica or passivated face was among these. A search of twice the effort from another seed, on 25 random pairs of this sort, ended over 0.1 eV lower for 8 of 129 structures and as much higher for 1 (by at most 1.2 eV, or 11% of that one's binding against free atoms). It found 6 forms that the first hadn't, and missed 3. With a denser mesh (and a metal one layer thicker) or a wider sheet, the binding per atom of 12 clusters of four against free atoms moved by at most 0.09 eV (2%). Heaped less flat moved by at most 0.11 eV (10% of its mean size), but for one case whose new search missed the lowest heap, by 2.0 eV.", "doubts": ["Some of these results are doubtful; see the notes after them."], "energies_eV": {"heaped less flat, for the whole cluster (positive if flat is lower)": {"r²SCAN+rVV10": -0.01, "PBEsol": 0.11, "rev-vdW-DF2": 0.08, "HSE06+D3(BJ)": -0.08}, "binding per atom, against lone adatoms": {"r²SCAN+rVV10": 1.56, "PBEsol": 1.66, "rev-vdW-DF2": 1.48, "HSE06+D3(BJ)": 1.44}, "binding of the last atom, against a lone adatom": {"r²SCAN+rVV10": 2.26, "PBEsol": 2.3, "rev-vdW-DF2": 2.05}, "energy per atom over the bulk metal": {"r²SCAN+rVV10": 1.97, "PBEsol": 2.04, "rev-vdW-DF2": 1.9}, "binding per atom, against free atoms": {"r²SCAN+rVV10": 4.13, "PBEsol": 4.37, "rev-vdW-DF2": 4.0, "HSE06+D3(BJ)": 3.72}, "binding against two clusters, of 2 and 2 atoms": {"r²SCAN+rVV10": 2.79, "PBEsol": 3.27, "rev-vdW-DF2": 3.28, "HSE06+D3(BJ)": 2.66}}, "agreement_on_the_sign": {"heaped less flat, for the whole cluster (positive if flat is lower)": "the methods disagree", "binding per atom, against lone adatoms": "all 4 methods agree"}, "structures_in_r²SCAN+rVV10": {"surface_cell_ang": [[10.97, 0.0], [3.31, 10.46]], "flat": {"shape": "planar", "raised_atoms": 0, "distances_between_neighbours_ang": [2.46, 2.46, 2.49, 2.49], "each_atom's_nearest_in_the_slab_ang": ["O 2.16", "O 2.16", "O 2.16", "O 2.16"], "heights_over_the_clean_slab's_highest_atom_but_H_ang": [1.03, 1.03, 1.03, 1.03], "largest_move_of_a_slab_atom_but_H_ang": 0.43, "bader_charge_e": 0.43, "atoms'_Hirshfeld_moments_muB": [0.0, 0.0, 0.0, 0.0], "moment_of_the_cell_muB": 0.0, "highest_filled_and_lowest_empty_level_on_the_mesh_from_the_vacuum_eV": [-5.54, -4.76], "binding_within_the_cluster_lifted_off_and_frozen_eV": 10.92, "binding_of_that_frozen_cluster_to_the_slab_eV": 5.61, "distance_to_its_periodic_image_ang": 7.5, "atoms_from_its_middle_ang": ["Pt -1.73 0.28 0.00", "Pt 1.73 -0.28 0.00", "Pt 0.26 1.73 0.00", "Pt -0.26 -1.73 0.00"], "nearest_slab_atoms_ang": ["O 3.03 -1.66 -1.03", "O -3.03 1.66 -1.03", "O 0.67 -3.39 -1.03", "O -0.67 3.38 -1.03", "Ti 1.18 0.87 -2.24", "Ti -1.18 -0.86 -2.25", "O -3.17 -0.79 -2.20", "O 1.71 2.79 -2.20", "O 3.18 0.79 -2.20", "O -1.71 -2.79 -2.20", "O -0.75 1.02 -2.58", "O 0.75 -1.02 -2.58", "Ti 1.90 -2.59 -2.27", "Ti -1.90 2.60 -2.26"]}, "heaped": {"shape": "three-dimensional", "raised_atoms": 1, "distances_between_neighbours_ang": [2.48, 2.5, 2.53, 2.57, 2.6], "each_atom's_nearest_in_the_slab_ang": ["O 3.81", "O 2.08", "O 2.18, O 2.29, Ti 2.44", "O 2.08"], "heights_over_the_clean_slab's_highest_atom_but_H_ang": [2.45, 1.17, 0.83, 0.99], "largest_move_of_a_slab_atom_but_H_ang": 0.45, "bader_charge_e": 0.35, "atoms'_Hirshfeld_moments_muB": [0.4, 0.7, 0.3, 0.4], "moment_of_the_cell_muB": 2.0, "highest_filled_and_lowest_empty_level_on_the_mesh_from_the_vacuum_eV": [-5.11, -4.63], "binding_within_the_cluster_lifted_off_and_frozen_eV": 10.92, "binding_of_that_frozen_cluster_to_the_slab_eV": 5.62, "distance_to_its_periodic_image_ang": 7.2, "atoms_from_its_middle_ang": ["Pt -0.02 0.84 1.09", "Pt -0.04 -1.42 -0.19", "Pt -1.84 0.37 -0.53", "Pt 1.90 0.20 -0.37"], "nearest_slab_atoms_ang": ["O 3.21 -1.05 -1.39", "O 0.88 -2.87 -1.37", "O -2.81 2.15 -1.35", "O -2.94 -0.30 -2.42", "Ti -0.86 -0.45 -2.61", "Ti 1.48 1.33 -2.60", "O -0.40 1.53 -2.64", "O 1.00 -0.56 -2.92", "O 3.47 1.30 -2.66", "O -1.46 -2.31 -2.67", "Ti -4.10 1.40 -2.49", "Ti 2.17 -2.16 -2.62", "Ti -1.61 3.09 -2.49"]}}, "states_in_HSE06+D3(BJ)": {"flat": {"moment_of_the_cell_muB": 0.0, "highest_filled_and_lowest_empty_level_on_the_mesh_from_the_vacuum_eV": [-6.02, -4.31]}, "heaped": {"moment_of_the_cell_muB": 2.0, "highest_filled_and_lowest_empty_level_on_the_mesh_from_the_vacuum_eV": [-5.47, -4.21]}, "clean slab": {"band_edges_from_the_vacuum_on_a_2x2_mesh_through_Gamma_eV": [-8.27, -4.88]}, "D3's_part_of_heaped_less_flat_which_can_jump_with_coordination_eV": 0.2}, "lone_adatom": {"binding_against_the_free_atom_eV": {"r²SCAN+rVV10": 2.57, "PBEsol": 2.71, "rev-vdW-DF2": 2.53, "HSE06+D3(BJ)": 2.28}, "in_r²SCAN+rVV10": {"each_atom's_nearest_in_the_slab_ang": ["O 1.94"], "heights_over_the_clean_slab's_highest_atom_but_H_ang": [0.98], "largest_move_of_a_slab_atom_but_H_ang": 0.32, "bader_charge_e": 0.1, "atoms'_Hirshfeld_moments_muB": [0.0], "moment_of_the_cell_muB": 0.0, "highest_filled_and_lowest_empty_level_on_the_mesh_from_the_vacuum_eV": [-6.34, -4.78]}}, "free_atom's_unpaired_electrons": {"r²SCAN+rVV10": 2.0, "PBEsol": 2.0, "rev-vdW-DF2": 2.0, "HSE06+D3(BJ)": 2.0}, "bulk_metal_cohesive_energy_eV": {"r²SCAN+rVV10": 6.11, "PBEsol": 6.41, "rev-vdW-DF2": 5.9}, "clean_slab_in_r²SCAN+rVV10": {"band_edges_from_the_vacuum_on_a_2x2_mesh_through_Gamma_eV": [-7.53, -5.3]}, "other_runs": "Those of the lone adatom, the clean slab and the other references are in this pair's record of two atoms, and each smaller cluster's in its own.", "notes_on_the_results": {"doubts": ["The program questioned the state or energy of the free atom in PBEsol (fractionally_occupied_shell) and the free atom in rev-vdW-DF2 (fractionally_occupied_shell)."]}, "run_times": ["relaxations with a learned potential, and not DFT, 5 runs (130 atoms): 2 to 29 s each on one shared H100.", "search for a cluster's structures on the learned potential PET-MAD-S v1.6.0 (130 atoms): 699 s on 8 vCPUs (Intel Xeon).", "search for a cluster's structures on the learned potential PET-OMat-S v1.0.0 (130 atoms): 904 s on 8 vCPUs (AMD EPYC).", "r²SCAN+rVV10 points of a first look at a cluster, in the DFT code, 9 runs (130 atoms): 140 to 522 s each on 8 vCPUs (AMD EPYC, AMD EPYC 9755, Intel Xeon).", "r²SCAN+rVV10 points of a first look at a cluster (first steps chosen on PET-MAD-S v1.6.0, corrected to them), in the DFT code, 3 runs (130 atoms): 249 to 615 s each on 8 vCPUs (AMD EPYC 9755, Intel Xeon).", "r²SCAN+rVV10 points of a first look at a cluster (first steps chosen on PET-OMat-S v1.0.0, corrected to them), in the DFT code, 5 runs (130 atoms): 174 to 484 s each on 8 vCPUs (AMD EPYC, AMD EPYC 9755, Intel Xeon).", "r²SCAN+rVV10 points that relax a cluster (first steps chosen on PET-MAD-S v1.6.0, corrected to them), in the DFT code, 2 runs (130 atoms): 291 to 1,072 s each on 8 vCPUs (AMD EPYC, Intel Xeon).", "r²SCAN+rVV10 points that relax a cluster (first steps chosen on PET-OMat-S v1.0.0, corrected to them), in the DFT code, 4 runs (130 atoms): 186 to 915 s each on 8 vCPUs (AMD EPYC, Intel Xeon).", "r²SCAN+rVV10 points that relax a cluster, with the search for lower states (first steps chosen on PET-OMat-S v1.0.0, corrected to them), in the DFT code, 2 runs (130 atoms): 905 to 1,198 s each on 16 vCPUs (AMD EPYC).", "PBEsol points that relax a cluster, with the search for lower states (first steps chosen on PET-OMat-S v1.0.0, corrected to them), in the DFT code, 2 runs (130 atoms): 415 to 619 s each on 16 vCPUs (AMD EPYC, Intel Xeon).", "rev-vdW-DF2 points that relax a cluster, with the search for lower states (first steps chosen on PET-OMat-S v1.0.0, corrected to them), in the DFT code, 2 runs (130 atoms): 382 to 558 s each on 16 vCPUs (AMD EPYC).", "HSE06+D3(BJ) single point of a cluster on its slab, with the search for lower states, in the DFT code, 2 runs (130 atoms): 2,533 to 3,701 s each on 32 vCPUs (AMD EPYC).", "r²SCAN+rVV10 single points of a cluster lifted off its slab, with the search for lower states, in the DFT code, 2 runs (4 atoms): 265 to 523 s each on 8 vCPUs (AMD EPYC)."]}